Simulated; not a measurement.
{"formula": "Mg3GaAs3", "space_group": "Pnma", "property": "band gap", "method": {"name": "HSE06, without phonons or spin–orbit coupling, but for the values that name the coupling", "program": "dft", "known_error": "In our tests on 27 semiconductors to which it gave under 1 eV, HSE06 missed the measured gap by 0.2 eV on average."}, "values": {"band_gap_eV": 0.88, "gap_type": "direct", "valence_top_at": "Γ", "conduction_bottom_at": "Γ", "least_direct_gap_eV": 0.88, "band_gap_with_spin_orbit_eV": 0.86}, "structure": {"cell": {"a": 11.072, "b": 3.917, "c": 12.992}, "sites": [["Mg", "4c", 0.0564, 0.25, 0.0982], ["Mg", "4c", 0.258, 0.25, 0.2869], ["Mg", "4c", 0.3344, 0.25, 0.0054], ["Ga", "4c", 0.0592, 0.25, 0.7013], ["As", "4c", 0.0443, 0.25, 0.3719], ["As", "4c", 0.1136, 0.25, 0.8888], ["As", "4c", 0.2676, 0.25, 0.6276]], "relaxed_in": "r²SCAN", "starting_structure": "a guess, made by putting other elements into another crystal's structure, and relaxing or resizing it with learned potentials"}, "ground_state": {"method": "r²SCAN", "program": "dft", "energy_above_hull_meV_per_atom": 115, "band_gap_eV": 0.72, "magnetic_order": "none"}, "notes_on_the_results": {"notes": ["The gap with spin–orbit coupling is HSE06's, less the 0.02 eV that the coupling takes from the gap in r²SCAN on this structure."]}, "run_times": {"this_property": ["HSE06 single point with band energies (28 atoms, 32 k-points, bands at 1 k-point): 64 s on 32 vCPUs (Intel Xeon).", "r²SCAN+SOC single point with band energies (28 atoms, 32 k-points, with a search for the band edges over many further k-points): 44 s on 16 vCPUs (Intel Xeon).", "Together these used 46 vCPU-minutes.", "Of these, the runs added for a study of the band edges with spin–orbit coupling (methods run: r²SCAN+SOC) used 12 vCPU-minutes.", "A calculation may also rest on runs that weren't added for it."]}}